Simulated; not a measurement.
{"formula": "As4O5Cl2", "space_group": "P2_1/c", "property": "Bader charges", "method": {"name": "r²SCAN+rVV10, with Bader's analysis of the density", "program": "our DFT code", "known_error": "In our tests on over 100 crystals, our DFT code's and VASP's mean charges of an element differed by 0.01 e in the median, and by about 0.3 e at most, in perchlorates, where our DFT code's match a calculation with all the electrons."}, "notes": ["Sites are numbered by element in the order of the structure's list, and are given only where an element's atoms differ by 0.05 e or more.", "A Bader charge is not an oxidation state: in a salt it's usually smaller, and in an alloy it also counts how the atoms share the space.", "Our own script averages the atoms' charges, and gives any maximum of the density on a bond between two like atoms of a non-metal or metalloid to those atoms.", "The remaining notes are on the crystal's structure and ground state.", "The gap in r²SCAN+rVV10 is typically 20 to 30% too narrow, by our tests."], "caution": "The crystal's structure or ground state is in some doubt; see the notes after the results.", "structure": {"cell": {"a": 6.266, "b": 5.167, "c": 12.746, "beta": 103.37}, "sites": [["As", "4e", 0.1413, 0.2256, 0.0924], ["As", "4e", 0.2546, 0.5889, 0.82], ["O", "2a", 0, 0, 0], ["O", "4e", 0.0773, 0.5457, 0.9099], ["O", "4e", 0.0778, 0.0688, 0.2103], ["Cl", "4e", 0.4634, 0.2631, 0.3857]], "relaxed_in": "r²SCAN+rVV10", "starting_structure": "a guess, made by putting other elements into another crystal's structure, and relaxing or resizing it with learned potentials"}, "values": {"mean_charges_e": {"As": 1.8, "O": -1.21, "Cl": -0.56}, "charges_of_unlike_sites_e": {"As1": 1.88, "As2": 1.71, "O1": -1.26, "O2": -1.2, "O3": -1.21}, "mean_basin_volumes_Å3": {"As": 16.9, "O": 14.5, "Cl": 30.2}}, "ground_state": {"method": "r²SCAN+rVV10", "program": "our DFT code", "energy_above_hull_meV_per_atom": 23, "magnetic_order": "none"}, "notes_on_the_results": {"notes": ["The remaining notes are on the crystal's structure and ground state.", "The crystal's relaxation moved far from the starting structure."]}, "run_times": {"this_property": ["Our DFT code, r²SCAN+rVV10 single point with Bader charges (22 atoms, 100 k-points): 18 s on 16 vCPUs (Intel Xeon)."]}}